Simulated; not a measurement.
{"subject": "a clean grain boundary", "material": "Ge (diamond)", "boundary": "Σ67 (337)[1-10] symmetric tilt boundary", "method": "Plane-wave PAW DFT in our DFT code, at 0 K, without vibrations or spin–orbit coupling. The cell is a periodic bicrystal of 176 atoms, with two equivalent boundaries about 16 Å apart. r²SCAN relaxed its atoms (to 0.01 eV/Å, from a shaken start in place of the program's test for saddles) and its third vector, with the other two held at r²SCAN's bulk lattice. The boundary's energy is the bicrystal's excess over the perfect crystal, on the same k-points in the plane. The work of separation is the energy to part one boundary into two faces in the same repeat, so it has no plastic work and no larger reconstruction. The faces are as the cut leaves them, and may keep part of the boundary. r²SCAN relaxed the faces on a coarser mesh, and their energy is on the bicrystal's. The values in HSE06 and PBEsol are single points on r²SCAN's structures, scaled evenly to each method's own bulk volume. The bicrystal's mesh has 4 k-points (2 in HSE06), a Gaussian smearing of 0.01 eV is extrapolated to none, and the smooth cutoff's middle is 450 eV in r²SCAN, 300 eV in HSE06 and 450 eV in PBEsol. The search for lower electronic states was on for these energies.", "search": "Potentials only proposed the structures. 4,076 trials, many with annealing, varied the grains' slide and the boundary's number of atoms, in repeats of up to 2 coincidence cells. Most ran on Tersoff's and Kumagai's potentials for silicon, scaled to this lattice, and the learned potential PET-MAD ranked the best. The first two searches, which were independent, did not end on the same energy. r²SCAN relaxed 5 candidates, and this is the lowest that ended soundly, or the simplest within 0.003 J/m² plus 0.7% of it. The cut is the weakest that the potential found among 113 flat and wavy ones, with the two weakest compared in r²SCAN.", "lab_check": "Our energies of semiconductors' boundaries have no lab check, as we found no usable measurement in Si or Ge.", "our_tests": "These are of samples from all our crystals. Of 62 boundaries searched again, about three times as long and from other seeds, 4 fell by 3 to 5% in energy and no other by over 1%. In 30, grains 1.7 times as thick changed the energy by 1.3% on average (at most 6.5%), and the excess volume by 0.03 Å (10% of its mean). Relaxing 13 again, with no symmetry and the program's own tolerances and test for saddles, left 12 within 0.5%, while one grain of the other transformed. On six, VASP's r²SCAN was within 3% of our DFT code's in the work of separation, and in the energy within 4%, or 0.003 J/m² for a twin of 0.02.", "doubts": ["Its work of separation is an upper bound, as a larger repeat or a further search may find a weaker cut.", "Some of these results are doubtful; see the notes after them."], "geometry": {"relation": "The upper grain is the lower one turned by 180° about the boundary's normal.", "disorientation_deg": 60.5, "lower_grain's_directions": {"x": "[1-10]", "y": "[77-6]"}, "r²SCAN_lattice_constants_A": [5.677, 5.677, 5.677], "in_series": ["symmetric tilt about [1-10], at 62.4° (the tilt angle, which is 0° on (001))"]}, "boundary_energy_J_m2": {"r²SCAN": 0.56, "HSE06": 0.52, "PBEsol": 0.483}, "work_of_separation_J_m2": {"r²SCAN": 1.68, "HSE06": 1.62, "PBEsol": 1.53}, "agreement": "The methods agree on the sign of the boundary's energy, and span 14% of r²SCAN's value. The methods agree on the sign of the work of separation, and span 9% of r²SCAN's value.", "r²SCAN_plain_faces": {"about": "r²SCAN relaxed the perfect crystal's slab, 14 Å thick or more and in its smallest repeat, at the flat cut on this plane that the potential found weakest. Where the grains' planes differ, it's the mean of their two slabs. The work to those faces is the work of that cleaving less the boundary's energy.", "work_of_cleaving_the_perfect_crystal_J_m2": 2.41, "work_of_separation_to_those_faces_J_m2": 1.85}, "r²SCAN_form": {"about": "A bond joins atoms within 3.07 Å. An atom is disturbed if its nearest shells, of twelve or more atoms, lie, as a root mean square, over a tenth of the shortest bond from their places in either grain. A hole's radius is the distance from its middle to the nearest nucleus. Counts are for one boundary.", "excess_volume_A3_per_A2": 0.42, "repeat_in_coincidence_cells": 2, "repeat's_area_A2": 131.9, "the_boundary's_plane_is": "no mirror or glide plane", "disturbed_atoms_per_nm2": 41.7, "net_bonds_missing_per_nm2": 0.0, "bonds_cut_in_separation_per_nm2": 6.1, "shortest_distances_A": {"bicrystal": {"Ge–Ge": 2.4}, "bulk": {"Ge–Ge": 2.46}}, "roomiest_hole's_radius_A": {"bicrystal": 2.9, "bulk": 2.46}}, "r²SCAN_sites": {"about": "The 12 most disturbed of the boundary's unlike sites, and then the bulk's.", "columns": ["element", "height_over_the_boundary_A", "in_each_repeat", "bonds", "shortest_bond_A", "mean_bond_A", "voronoi_volume_A3", "bader_charge_e"], "rows": [["Ge", -0.83, 1, 4, 2.46, 2.5, 25.4, 0.01], ["Ge", -0.83, 1, 4, 2.46, 2.5, 25.4, 0.01], ["Ge", -1.7, 1, 4, 2.46, 2.49, 24.3, -0.01], ["Ge", -1.72, 1, 4, 2.46, 2.49, 24.4, 0.0], ["Ge", 1.12, 1, 4, 2.46, 2.52, 25.0, 0.01], ["Ge", 1.12, 1, 4, 2.46, 2.52, 25.0, 0.01], ["Ge", -1.02, 1, 4, 2.51, 2.54, 26.2, 0.02], ["Ge", -1.07, 1, 4, 2.49, 2.51, 25.3, -0.02], ["Ge", 0.91, 1, 4, 2.47, 2.53, 25.5, 0.02], ["Ge", 0.92, 1, 4, 2.48, 2.52, 25.5, 0.02], ["Ge", -2.33, 1, 4, 2.43, 2.46, 23.5, -0.02], ["Ge", -2.34, 1, 4, 2.43, 2.46, 23.5, -0.02], ["Ge", "bulk", null, 4, 2.46, 2.46, 22.9, 0.0]]}, "band_edges_eV": {"about": "The bicrystal's levels are of its sampled k-points alone, which can miss their extremes by tenths of an eV, and a level within about 0.05 eV of an edge can't be told from it. The grains' edges are the perfect crystal's, aligned by the potentials at the atoms in their middles, and where the grains differ, the edge nearer to midgap is taken, and their offset alone narrows the cell's gap. A level beyond its edge, or a gap wider than the crystal's, comes from that sampling or the thin grains, and means only that no level was found in the gap there.", "r²SCAN": {"gap": 0.52, "the_perfect_crystal's_gap": 0.35, "highest_filled_level_over_the_valence_edge": -0.27, "lowest_empty_level_over_the_conduction_edge": -0.09}, "HSE06": {"gap": 0.84, "the_perfect_crystal's_gap": 0.71, "highest_filled_level_over_the_valence_edge": -0.3, "lowest_empty_level_over_the_conduction_edge": -0.17}}, "r²SCAN_other_forms": [{"repeat_in_coincidence_cells": 2, "boundary_energy_J_m2": 0.569, "excess_volume_A3_per_A2": 0.39}, {"repeat_in_coincidence_cells": 2, "boundary_energy_J_m2": 0.587, "excess_volume_A3_per_A2": 0.42}], "r²SCAN_structure": {"about": "The relaxed bicrystal, in Cartesian Å. One boundary lies at z = 15.67, and the other at about 0.", "cell": [[8.028, 0.0, 0.0], [-2.007, 16.428, 0.0], [0.0, 0.0, 31.345]], "atoms": ["Ge 0.00 14.98 0.91", "Ge 4.01 14.96 0.92", "Ge -0.68 6.32 1.12", "Ge 4.69 6.32 1.12", "Ge -0.07 3.92 1.32", "Ge 4.08 3.92 1.32", "Ge 2.01 11.08 1.43", "Ge 6.02 11.07 1.43", "Ge 6.03 13.63 1.56", "Ge 2.00 13.63 1.59", "Ge 2.01 3.17 2.39", "Ge 6.02 2.99 2.45", "Ge 2.01 0.62 2.53", "Ge 6.02 0.52 2.59", "Ge 0.00 10.15 2.68", "Ge 4.02 10.16 2.68", "Ge -0.07 7.62 3.11", "Ge 4.09 7.63 3.12", "Ge 0.02 0.11 3.88", "Ge 4.00 0.12 3.89", "Ge 6.03 14.11 3.96", "Ge 1.99 14.12 3.97", "Ge 2.01 6.80 4.26", "Ge 6.02 6.85 4.46", "Ge 6.02 4.30 4.58", "Ge 2.01 4.30 4.58", "Ge 0.00 10.90 5.07", "Ge 4.02 13.36 5.08", "Ge 4.01 10.92 5.08", "Ge 0.00 13.33 5.09", "Ge 0.00 3.64 5.84", "Ge 4.02 3.65 5.85", "Ge 0.00 1.19 6.06", "Ge 4.01 1.20 6.07", "Ge 2.00 10.17 6.31", "Ge 6.03 10.18 6.33", "Ge 2.01 7.73 6.60", "Ge 6.02 7.76 6.74", "Ge 6.02 0.40 7.24", "Ge 2.01 0.41 7.24", "Ge 0.00 14.36 7.29", "Ge 4.02 14.36 7.30", "Ge 3.99 7.05 7.93", "Ge 0.02 7.05 7.94", "Ge 0.00 4.61 8.08", "Ge 4.02 4.62 8.09", "Ge 2.00 13.63 8.47", "Ge 6.02 13.65 8.49", "Ge 1.99 11.15 8.60", "Ge 6.03 11.17 8.61", "Ge 2.00 3.85 9.25", "Ge 6.03 3.83 9.26", "Ge 2.01 1.44 9.47", "Ge 6.02 1.41 9.48", "Ge 4.01 10.42 9.81", "Ge 0.00 10.39 9.87", "Ge 4.00 7.98 10.24", "Ge 0.01 7.96 10.26", "Ge 1.98 14.73 10.65", "Ge 6.04 14.75 10.66", "Ge 4.00 0.74 10.70", "Ge 0.02 0.77 10.72", "Ge 6.00 7.17 11.46", "Ge 2.02 7.18 11.48", "Ge 2.01 4.71 11.53", "Ge 6.02 4.71 11.53", "Ge 4.01 14.06 11.76", "Ge 0.00 13.93 11.79", "Ge 4.01 11.66 11.89", "Ge 0.00 11.49 12.05", "Ge 4.01 4.06 12.83", "Ge 0.00 4.16 12.88", "Ge 4.01 1.57 13.05", "Ge 0.00 1.63 13.08", "Ge 5.94 11.33 13.34", "Ge 2.09 11.33 13.34", "Ge 5.95 7.28 13.95", "Ge 2.08 7.28 13.97", "Ge 0.00 14.67 14.10", "Ge 4.02 14.68 14.11", "Ge 6.02 0.73 14.22", "Ge 2.00 0.72 14.23", "Ge 4.01 5.84 14.61", "Ge 0.00 6.05 14.65", "Ge 6.02 13.41 14.74", "Ge 2.01 13.41 14.75", "Ge 5.33 9.49 14.84", "Ge 2.70 9.49 14.85", "Ge 6.02 1.45 16.59", "Ge 2.01 1.47 16.59", "Ge 6.70 10.11 16.79", "Ge 1.33 10.11 16.79", "Ge 6.09 12.51 17.00", "Ge 1.94 12.51 17.00", "Ge 4.01 5.35 17.10", "Ge 0.00 5.36 17.11", "Ge -0.01 2.80 17.24", "Ge 4.02 2.80 17.26", "Ge 4.01 13.26 18.06", "Ge 0.00 13.43 18.12", "Ge 4.01 15.81 18.21", "Ge 0.00 15.91 18.26", "Ge 6.02 6.28 18.35", "Ge 2.00 6.27 18.36", "Ge 6.09 8.81 18.78", "Ge 1.94 8.80 18.79", "Ge 6.00 16.32 19.56", "Ge 2.03 16.31 19.56", "Ge -0.01 2.31 19.63", "Ge 4.03 2.30 19.65", "Ge 4.01 9.63 19.93", "Ge 0.00 9.58 20.13", "Ge 0.00 12.13 20.25", "Ge 4.01 12.13 20.26", "Ge 6.02 5.53 20.75", "Ge 2.00 3.07 20.75", "Ge 2.01 5.51 20.76", "Ge 6.02 3.09 20.76", "Ge 6.02 12.78 21.51", "Ge 2.00 12.78 21.52", "Ge 6.02 15.23 21.73", "Ge 2.01 15.23 21.74", "Ge 4.02 6.26 21.99", "Ge -0.01 6.25 22.00", "Ge 4.01 8.70 22.28", "Ge 0.00 8.67 22.41", "Ge 0.00 16.02 22.91", "Ge 4.02 16.02 22.91", "Ge 6.02 2.06 22.97", "Ge 2.00 2.07 22.97", "Ge 2.03 9.37 23.61", "Ge 6.00 9.38 23.61", "Ge 6.02 11.82 23.75", "Ge 2.01 11.81 23.76", "Ge 4.02 2.80 24.14", "Ge 0.00 2.78 24.16", "Ge 4.03 5.28 24.28", "Ge -0.01 5.26 24.29", "Ge 4.02 12.58 24.92", "Ge 0.00 12.60 24.93", "Ge 4.02 14.99 25.14", "Ge 0.00 15.02 25.15", "Ge 2.01 6.01 25.48", "Ge 6.02 6.04 25.54", "Ge 2.02 8.44 25.91", "Ge 6.01 8.47 25.93", "Ge 4.04 1.70 26.32", "Ge -0.02 1.67 26.34", "Ge 2.02 15.68 26.37", "Ge 6.01 15.65 26.39", "Ge 0.02 9.26 27.13", "Ge 4.00 9.25 27.16", "Ge 0.00 11.72 27.20", "Ge 4.01 11.71 27.20", "Ge 2.01 2.37 27.43", "Ge 6.02 2.49 27.46", "Ge 2.01 4.77 27.56", "Ge 6.02 4.94 27.73", "Ge 2.01 12.37 28.50", "Ge 6.02 12.27 28.55", "Ge 2.01 14.86 28.73", "Ge 6.02 14.80 28.75", "Ge 0.08 5.10 29.01", "Ge 3.93 5.09 29.01", "Ge 0.07 9.15 29.63", "Ge 3.94 9.15 29.65", "Ge 6.02 1.76 29.77", "Ge 2.00 1.74 29.78", "Ge 0.00 15.70 29.89", "Ge 4.02 15.71 29.90", "Ge 2.01 10.58 30.28", "Ge 6.02 10.38 30.33", "Ge 0.00 3.02 30.42", "Ge 4.01 3.02 30.42", "Ge 0.69 6.94 30.51", "Ge 3.32 6.94 30.52"]}, "notes_on_the_results": {"doubts": ["Few or none of the search's random starts led straight to this form, so a lower one may well exist.", "The grains are distorted even in their middles (an atom's neighbours lie up to 0.17 Å from their places), so the two boundaries interact. ", "Its other forms may differ from it only in their grains' thickness."]}, "run_times": ["search for the boundary's low forms, on Tersoff's potential for silicon (in LAMMPS) and the learned potential PET-MAD, 2 runs: 921 to 1,345 s each on 16 vCPUs (AMD EPYC).", "search for the boundary's low forms, on Kumagai's potential for silicon (in LAMMPS) and the learned potential PET-MAD, 2 runs: 952 to 1,250 s each on 16 vCPUs (AMD EPYC).", "r²SCAN relaxation of the bulk, in our DFT code (2 atoms): 6 s on 16 vCPUs (AMD EPYC).", "r²SCAN relaxation of one form of the boundary, with single points of it and of the perfect crystal, in our DFT code, 5 runs (84 to 184 atoms): 157 to 834 s each on 16 vCPUs (Intel Xeon).", "r²SCAN single points of the bicrystal and the perfect crystal, in our DFT code, 3 runs (176 to 184 atoms): 23 to 25 s each on one H100.", "search for the weakest cut, on the learned potential PET-MAD (176 atoms): 160 s on 16 vCPUs (AMD EPYC).", "r²SCAN relaxation and single point of the cleaved cell, in our DFT code, 3 runs (42 to 176 atoms): 42 to 174 s each on one H100.", "HSE06 relaxation of the bulk, in our DFT code (2 atoms): 26 s on 16 vCPUs (AMD EPYC).", "HSE06 single points of the bicrystal and the perfect crystal, in our DFT code (176 atoms): 47 s on one H100.", "HSE06 single point of the cleaved cell, in our DFT code (176 atoms): 46 s on one H100.", "PBEsol relaxation of the bulk, in our DFT code (2 atoms): 5 s on 16 vCPUs (AMD EPYC).", "PBEsol single points of the bicrystal and the perfect crystal, in our DFT code (176 atoms): 18 s on one H100.", "PBEsol single point of the cleaved cell, in our DFT code (176 atoms): 19 s on one H100.", "search for the perfect crystal's weakest flat cut, on the learned potential PET-MAD (42 atoms): 28 s on 8 vCPUs (AMD EPYC)."]}